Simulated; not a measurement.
{"material": "P4/mcc NbTe₄(100) on I-42m Zr₃GeO₈(101)", "family": "metals on semiconductors and insulators", "design": {"substrate": "Zr3GeO8", "film": "NbTe4", "fit": 1}, "method": "One abrupt interface between two stoichiometric slabs in vacuum, at 0 K, with the film strained to the substrate. Indices are on the axes of each space group's standard setting. Each crystal was relaxed beforehand in r²SCAN+rVV10 in VASP. The learned potential PET-MAD ranked its faces and endings, and with D3 chose the arrangement, and but for magnetic metals and some other magnets set the film's thinning and inner displacements and each slab's far face, which DFT holds as they are. r²SCAN+rVV10 in our DFT code (PAW, 480 eV, dipole correction) relaxed up to 6 Å on each side of the interface, and the same atoms of each slab alone, for up to three pairs of endings. The values are those of the pair with the highest work of separation less the cost of its two cuts, which is the potential's less what the bare slabs gain in DFT. Band edges are those of the unstrained bulk crystals in HSE06, plus any spin–orbit shift from r²SCAN in VASP, lined up by the atoms' potentials in each slab's middle, and followed to the interface along any field there.", "check_against_measurements": {"summary": "The barriers were compared with published measurements on 249 pairs, whatever face was measured and with a pair's two barriers related by its measured gap, and were 0.45 eV off for electrons and 0.53 for holes (root mean square), with the largest misses on wide gaps. Their differences between two substrates under one metal beat predicting none, though for electrons only narrowly without the gaps of over 5 eV, but those between two metals on one substrate didn't: they were 0.44 eV off against 0.38, though 70% of those measured at 0.2 eV or more had the right sign. The works were compared with those of 62 pairs, mostly from liquid drops on ceramics or glass and then raised by 28% (the median by which the solid metals' calculated surface energies exceed their liquids' measured surface tensions), and were 0.76 J/m² too high on average, most of all on nitrides, SiC and diamond, and their differences were worse than predicting none (1.04 against 0.54 J/m²). The dipole is unchecked. Where two metals' barriers were calculated to differ by 0.65 eV or more, the measured difference was typically a third of that, so a ranking of metals is the calculation's, and may not hold in real contacts. The 25 electron barriers that were calculated at 0.6 eV or less, with 1.5 eV or more for holes, were 0.5 eV too low on average. About a fifth of the library was added after this comparison: most of its magnets, ordered alloys and semimetals, every crystal of over 24 atoms, and those with Pr, Nd or a noble gas. Eleven electron barriers with those metals, seven of them Cr's, were then 0.77 eV off, or 0.43 without Cr on BN, which was 2.2 eV too low. Three more were stopped unfinished.", "properties": {"electron barrier": {"bar": "missed, with an error in a change of substrate of 0.63 eV, against a bar of 0.40 and 1.31 for predicting no change", "least_change_taken_as_resolved": "0.65 eV"}, "hole barrier": {"bar": "missed, with an error in a change of substrate of 0.80 eV, against a bar of 0.40 and 1.71 for predicting no change", "least_change_taken_as_resolved": "0.8 eV"}}, "failed": {"a barrier's change between two metals on one substrate": "an error of 0.44 eV, against a bar of 0.40 and 0.38 for predicting no change", "work of separation": "an error in a change of 1.04 J/m², against a bar of 0.45 and 0.54 for predicting no change"}}, "known_limit": "Against measurements of liquid metals on crystals with a gap, this method's works of separation did worse than predicting no change. They are those of ideal, clean faces, and can be many times the measured ones, above all on diamond, SiC and nitrides. Our DFT code often warns that a k-mesh, which is shifted off Γ, lacks the crystal's symmetry. For 107 bulk crystals with that warning, the HSE06 gaps were within 0.1 eV of VASP's. Its effect on the slabs is untested.", "warnings": ["Nothing tests how far the two crystals would react in time, or whether this interface could be grown. Other faces, endings or oxygen contents can give very different values."], "substrate": {"formula": "Zr3GeO8", "space_group": "I-42m", "lattice_lengths_A": [5.009, 5.009, 10.454], "face": "(101)", "cells_in_the_ending": 1, "outer_planes_before_relaxing": "ZrO, O₂ at 0.8 Å, Ge at 1.4 Å, O₂ at 2.0 Å", "on_the_relaxed_bare_face": "each element's outermost atom lies at a depth of 0.0 Å for O, 0.6 Å for Zr and 1.2 Å for Ge", "hse06_gap_eV": 5.72, "r2scan_rvv10_gap_without_spin_orbit_coupling_eV": 4.58, "spin_orbit_coupling_included": true, "bare_ionisation_energy_eV": 7.28, "bare_electron_affinity_eV": 1.57}, "film": {"formula": "NbTe4", "space_group": "P4/mcc", "lattice_lengths_A": [6.55, 6.55, 6.895], "face": "(100)", "cells_in_the_ending": 1, "outer_planes_before_relaxing": "Te₂, Te₂ at 1.2 Å, Nb₂ at 2.1 Å", "on_the_relaxed_bare_face": "each element's outermost atom lies at a depth of 0.0 Å for Te and 2.2 Å for Nb", "note": "The lattice lengths are the unstrained crystal's, and the bare levels the strained film's.", "bare_work_function_eV": 4.89}, "fit": "2 cells of NbTe₄(100) on 3 of Zr₃GeO₈(101), with [010] along [11-1], in 87.1 Å² and 184 atoms; the film is strained by +0.4% and −4.0% in the plane and +0.7% along its normal", "values": {"electron_barrier_eV": 3.66, "hole_barrier_eV": 2.06, "work_of_separation_J_per_m2": 0.44, "shortest_distance_across_A": 2.96, "interface_dipole_eV": -0.34}, "standard_errors": {"work_of_separation_J_per_m2": 0.01, "electron_barrier_eV": 0.14, "hole_barrier_eV": 0.14, "interface_dipole_eV": 0.06, "shortest_distance_across_A": 0.01}, "definitions": {"electron_barrier_eV": "The substrate's conduction edge less the Fermi level.", "hole_barrier_eV": "The Fermi level less the substrate's valence edge.", "work_of_separation_J_per_m2": "The energy to part the interface into two relaxed slabs, with the film still strained.", "shortest_distance_across_A": "The shortest distance between an atom of the substrate and one of the film.", "interface_dipole_eV": "How far joining raises the film's levels against the substrate's, from where a common vacuum level puts them.", "standard_errors": "Rough allowances for tied endings, a field in a slab, charge in r²SCAN's bands or a semimetal's gap on the k-mesh. They aren't statistical, and leave out the method's own error."}, "search": ["the learned potential PET-MAD, with D3's dispersion, relaxed 30 placings of 3 pairs of endings, and has a work of separation of 0.48 J/m² for this one", "Zr₃GeO₈ ends, before relaxing and in one cell of its face, in ZrO, O₂ at 0.8 Å, Ge at 1.4 Å, O₂ at 2.0 Å", "NbTe₄ ends, before relaxing and in one cell of its face, in Te₂, Te₂ at 1.2 Å, Nb₂ at 2.1 Å"], "other_endings": ["in the same DFT with Zr₃GeO₈ ending in ZrO, O at 0.3 Å, ZrO at 1.2 Å, O₂ at 1.8 Å, which ranks 0.02 J/m² behind: electron barrier 3.39 eV, hole barrier 2.33 eV, dipole −0.22 eV and work of separation 0.43 J/m², with a bare ionisation energy of 7.44 eV for Zr₃GeO₈ and Te–O nearest across (its joined cell's furthest atom, of O, moved 0.77 Å)", "in the same DFT with Zr₃GeO₈ ending in O, ZrO at 0.6 Å, ZrO at 1.5 Å, O at 1.8 Å (the cut goes through a plane of O₂, and leaves it partly filled, with O), which ranks 0.03 J/m² behind: electron barrier 2.73 eV, hole barrier 2.98 eV, dipole +0.47 eV and work of separation 0.58 J/m², with a bare ionisation energy of 7.40 eV for Zr₃GeO₈ and Te–O nearest across (its joined cell's furthest atom, of O, moved 0.45 Å)", "another pair of endings ties with the first, in this ranking or in the potential's alone, so its values could have come first"], "bonding": "shortest distance across 2.96 Å (Te–O, the film's atom first); contacts within 1.17 times their covalent radii and 0.7 Å of both atoms' shortest: Te–Zr 4.6 per nm² at 3.16–3.55 Å", "structure": {"cell_A": [[-2.504, 5.796, 0.0], [-12.522, -5.796, 0.0], [0.0, 0.0, 44.8]], "symbols": "O Zr O O Zr O O Ge O O Zr O O Zr O O Zr O O Ge O O Zr O O Zr O O Zr O O Ge O O Zr O O Zr O O Zr O O Ge O O Zr O O Zr O O Zr O O Ge O O Zr O O Zr O O Zr O O Ge O O Zr O O Zr O O Zr O O Ge O O Zr O O Zr O O Zr O O Ge O O Zr O O Zr O O Zr O O Ge O O Zr O O Zr O O Zr O O Ge O O Zr O O Zr O O Zr O O Ge O O Zr O O Zr O O Zr O O Ge O O Zr O Te Te Te Te Nb Nb Te Te Te Te Te Te Te Te Nb Nb Te Te Te Te Te Te Te Te Nb Nb Te Te Te Te Te Te Te Te Nb Nb Te Te Te Te", "substrate_atoms": 144, "positions_from_the_learned_potential_A": [[-8.55, 1.52, 7.11], [-4.72, 3.01, 7.77], [-4.06, 4.84, 7.44], [-3.82, -1.39, 8.44], [-7.56, 0.46, 8.47], [-5.94, 1.76, 8.94], [-8.58, 2.84, 9.4], [-4.91, -1.66, 9.8], [-1.03, -0.43, 10.35], [-8.49, 0.38, 10.36], [-5.02, 1.65, 10.87], [-6.4, 3.61, 11.13], [-4.05, 3.16, 11.9], [-2.49, -0.69, 12.03], [-6.53, 1.23, 12.18], [-8.95, 0.77, 12.91], [-7.51, 2.74, 13.15], [-5.99, 4.03, 13.62], [-3.57, 4.87, 13.72], [-5.01, 0.39, 14.28], [-6.08, 1.69, 14.83], [-8.5, 2.54, 14.93], [-5.01, 3.82, 15.4], [-8.95, 0.0, 15.64], [-1.52, -0.46, 16.36], [-7.51, 1.47, 16.53], [-6.53, 3.39, 16.7], [-3.94, 2.93, 17.42], [-5.01, -0.89, 17.66], [-8.5, 0.39, 18.14], [-6.08, 1.24, 18.23], [-5.01, 2.55, 18.79], [-6.08, 3.84, 19.36], [-3.49, 4.75, 19.49], [-7.55, 0.25, 19.94], [-8.81, 2.16, 20.02], [-6.48, 1.71, 20.99], [-5.03, -2.17, 21.03], [-4.02, -0.28, 21.22], [-3.94, 5.05, 22.1], [-5.08, 1.06, 22.35], [-8.65, 2.47, 22.49], [-6.37, 3.57, 23.0], [-2.5, -1.14, 23.49], [-8.4, 0.31, 23.94], [-5.93, 1.28, 24.14], [-7.66, 2.29, 24.18], [-4.03, 3.9, 24.74], [-3.54, 1.52, 7.11], [-12.23, -2.79, 7.77], [-11.57, -0.95, 7.44], [-13.84, -1.39, 8.44], [-2.55, 0.46, 8.47], [-0.93, 1.76, 8.94], [-3.57, 2.84, 9.4], [-2.4, 4.14, 9.8], [-11.04, -0.43, 10.35], [-3.48, 0.38, 10.36], [-12.53, -4.15, 10.87], [-13.91, -2.19, 11.13], [-11.56, -2.63, 11.9], [-12.51, -0.69, 12.03], [-1.52, 1.23, 12.18], [-3.94, 0.77, 12.91], [-2.5, 2.74, 13.15], [-13.51, -1.77, 13.62], [-11.09, -0.92, 13.72], [-12.52, -5.41, 14.28], [-1.07, 1.69, 14.83], [-3.49, 2.54, 14.93], [-12.52, -1.97, 15.4], [-3.94, 0.0, 15.64], [-11.54, -0.46, 16.36], [-2.5, 1.47, 16.53], [-1.52, 3.39, 16.7], [-11.45, -2.86, 17.42], [-2.5, 4.91, 17.66], [-3.49, 0.39, 18.14], [-1.07, 1.24, 18.23], [-12.52, -3.25, 18.79], [-13.58, -1.95, 19.38], [-11.01, -1.04, 19.49], [-2.53, 0.25, 19.93], [-3.81, 2.16, 20.03], [-1.47, 1.72, 21.0], [-2.53, 3.63, 21.05], [-14.04, -0.27, 21.26], [-11.46, -0.76, 22.1], [-12.64, -4.73, 22.4], [-3.64, 2.5, 22.5], [-13.89, -2.23, 23.01], [-12.54, -1.14, 23.48], [-3.43, 0.32, 23.87], [-0.98, 1.25, 24.17], [-2.69, 2.3, 24.23], [-11.56, -1.94, 24.69], [-11.06, -4.27, 7.11], [-7.22, -2.79, 7.77], [-6.57, -0.95, 7.44], [-8.83, -1.39, 8.44], [-12.57, 0.46, 8.47], [-10.95, 1.76, 8.94], [-11.09, -2.95, 9.4], [-9.92, -1.66, 9.8], [-6.04, -0.43, 10.35], [-13.5, 0.38, 10.36], [-10.03, 1.65, 10.87], [-8.9, -2.19, 11.13], [-6.55, -2.63, 11.9], [-7.5, -0.69, 12.03], [-11.54, 1.23, 12.18], [-11.45, -5.03, 12.91], [-10.02, -3.05, 13.15], [-8.5, -1.77, 13.62], [-6.08, -0.92, 13.72], [-10.02, 0.39, 14.28], [-11.09, 1.69, 14.83], [-11.0, -3.26, 14.93], [-7.51, -1.97, 15.4], [-13.96, 0.0, 15.64], [-6.53, -0.46, 16.36], [-10.02, -4.33, 16.53], [-9.03, -2.4, 16.7], [-6.44, -2.86, 17.42], [-10.02, -0.89, 17.66], [-13.51, 0.39, 18.14], [-11.09, 1.24, 18.23], [-7.51, -3.25, 18.79], [-8.58, -1.96, 19.37], [-6.0, -1.04, 19.49], [-12.56, 0.25, 19.94], [-11.31, -3.63, 20.02], [-8.97, -4.09, 21.0], [-10.03, -2.18, 21.03], [-9.03, -0.29, 21.25], [-6.43, -0.76, 22.12], [-10.11, 1.04, 22.38], [-11.13, -3.34, 22.49], [-8.85, -2.24, 23.02], [-7.49, -1.16, 23.51], [-13.44, 0.33, 23.98], [-10.96, 1.24, 24.17], [-10.15, -3.52, 24.2], [-6.5, -1.94, 24.75], [-6.63, -0.38, 37.69], [-4.03, 2.26, 37.69], [-7.74, 2.08, 36.62], [-2.93, -0.19, 36.62], [-2.2, 2.4, 35.47], [-5.33, 0.95, 35.48], [-6.03, -1.69, 34.58], [-4.64, 3.58, 34.57], [-7.33, 1.15, 33.35], [-3.33, 0.74, 33.35], [-6.48, -0.68, 31.26], [-4.16, 2.56, 31.27], [-7.77, 2.15, 30.05], [-2.87, -0.27, 30.07], [-2.18, 2.4, 29.16], [-5.31, 0.95, 29.15], [-6.02, -1.68, 28.01], [-4.59, 3.54, 28.05], [-7.15, 0.85, 27.0], [-3.41, 0.97, 26.99], [-12.89, -3.28, 37.69], [-10.3, -0.63, 37.69], [-14.0, -0.82, 36.62], [-9.19, -3.08, 36.62], [-8.46, -0.5, 35.47], [-11.59, -1.95, 35.48], [-12.29, -4.59, 34.58], [-10.9, 0.68, 34.57], [-13.59, -1.75, 33.35], [-9.59, -2.16, 33.35], [-12.71, -3.57, 31.25], [-10.44, -0.34, 31.23], [-14.01, -0.73, 29.98], [-9.16, -3.19, 29.98], [-8.45, -0.51, 29.13], [-11.59, -1.95, 29.07], [-12.33, -4.51, 27.91], [-10.87, 0.64, 27.91], [-13.53, -2.02, 26.93], [-9.69, -1.84, 26.93]], "relaxed_positions_A": [[-8.55, 1.52, 7.11], [-4.72, 3.01, 7.77], [-4.06, 4.84, 7.44], [-3.82, -1.39, 8.44], [-7.56, 0.46, 8.47], [-5.94, 1.76, 8.94], [-8.58, 2.84, 9.4], [-4.91, -1.66, 9.8], [-1.03, -0.43, 10.35], [-8.49, 0.38, 10.36], [-5.02, 1.65, 10.87], [-6.4, 3.61, 11.13], [-4.05, 3.16, 11.9], [-2.49, -0.69, 12.03], [-6.53, 1.23, 12.18], [-8.95, 0.77, 12.91], [-7.51, 2.74, 13.15], [-5.99, 4.03, 13.62], [-3.57, 4.87, 13.72], [-5.01, 0.39, 14.28], [-6.08, 1.69, 14.83], [-8.5, 2.54, 14.93], [-5.01, 3.82, 15.4], [-8.95, 0.0, 15.64], [-1.52, -0.46, 16.36], [-7.51, 1.47, 16.53], [-6.53, 3.39, 16.7], [-3.94, 2.93, 17.42], [-5.01, -0.89, 17.66], [-8.5, 0.39, 18.14], [-6.08, 1.24, 18.23], [-5.01, 2.55, 18.79], [-6.08, 3.84, 19.36], [-3.5, 4.76, 19.48], [-7.55, 0.25, 19.94], [-8.81, 2.16, 20.02], [-6.47, 1.71, 20.99], [-5.03, -2.17, 21.03], [-4.02, -0.28, 21.22], [-3.95, 5.05, 22.09], [-5.09, 1.05, 22.36], [-8.66, 2.46, 22.49], [-6.38, 3.59, 23.0], [-2.51, -1.14, 23.49], [-8.41, 0.32, 23.95], [-5.94, 1.28, 24.13], [-7.67, 2.3, 24.17], [-4.03, 3.9, 24.73], [-3.54, 1.52, 7.11], [-12.23, -2.79, 7.77], [-11.57, -0.95, 7.44], [-13.84, -1.39, 8.44], [-2.55, 0.46, 8.47], [-0.93, 1.76, 8.94], [-3.57, 2.84, 9.4], [-2.4, 4.14, 9.8], [-11.04, -0.43, 10.35], [-3.48, 0.38, 10.36], [-12.53, -4.15, 10.87], [-13.91, -2.19, 11.13], [-11.56, -2.63, 11.9], [-12.51, -0.69, 12.03], [-1.52, 1.23, 12.18], [-3.94, 0.77, 12.91], [-2.5, 2.74, 13.15], [-13.51, -1.77, 13.62], [-11.09, -0.92, 13.72], [-12.52, -5.41, 14.28], [-1.07, 1.69, 14.83], [-3.49, 2.54, 14.93], [-12.52, -1.97, 15.4], [-3.94, 0.0, 15.64], [-11.54, -0.46, 16.36], [-2.5, 1.47, 16.53], [-1.52, 3.39, 16.7], [-11.45, -2.86, 17.42], [-2.5, 4.91, 17.66], [-3.49, 0.39, 18.14], [-1.07, 1.24, 18.23], [-12.52, -3.25, 18.79], [-13.59, -1.95, 19.37], [-11.01, -1.04, 19.49], [-2.53, 0.25, 19.94], [-3.81, 2.16, 20.03], [-1.46, 1.72, 20.99], [-2.53, 3.63, 21.04], [-14.04, -0.27, 21.25], [-11.47, -0.75, 22.1], [-12.64, -4.74, 22.39], [-3.66, 2.5, 22.49], [-13.9, -2.21, 23.0], [-12.55, -1.13, 23.49], [-3.43, 0.33, 23.88], [-0.98, 1.27, 24.15], [-2.69, 2.31, 24.21], [-11.56, -1.93, 24.7], [-11.06, -4.27, 7.11], [-7.22, -2.79, 7.77], [-6.57, -0.95, 7.44], [-8.83, -1.39, 8.44], [-12.57, 0.46, 8.47], [-10.95, 1.76, 8.94], [-11.09, -2.95, 9.4], [-9.92, -1.66, 9.8], [-6.04, -0.43, 10.35], [-13.5, 0.38, 10.36], [-10.03, 1.65, 10.87], [-8.9, -2.19, 11.13], [-6.55, -2.63, 11.9], [-7.5, -0.69, 12.03], [-11.54, 1.23, 12.18], [-11.45, -5.03, 12.91], [-10.02, -3.05, 13.15], [-8.5, -1.77, 13.62], [-6.08, -0.92, 13.72], [-10.02, 0.39, 14.28], [-11.09, 1.69, 14.83], [-11.0, -3.26, 14.93], [-7.51, -1.97, 15.4], [-13.96, 0.0, 15.64], [-6.53, -0.46, 16.36], [-10.02, -4.33, 16.53], [-9.03, -2.4, 16.7], [-6.44, -2.86, 17.42], [-10.02, -0.89, 17.66], [-13.51, 0.39, 18.14], [-11.09, 1.24, 18.23], [-7.51, -3.25, 18.79], [-8.59, -1.96, 19.36], [-6.01, -1.04, 19.48], [-12.56, 0.25, 19.94], [-11.31, -3.63, 20.02], [-8.97, -4.09, 20.99], [-10.04, -2.17, 21.03], [-9.03, -0.28, 21.24], [-6.44, -0.76, 22.11], [-10.12, 1.04, 22.37], [-11.14, -3.33, 22.49], [-8.87, -2.22, 23.02], [-7.5, -1.15, 23.51], [-13.43, 0.33, 23.98], [-10.97, 1.25, 24.15], [-10.16, -3.51, 24.18], [-6.51, -1.94, 24.74], [-6.61, -0.37, 37.74], [-4.02, 2.27, 37.75], [-7.72, 2.09, 36.67], [-2.91, -0.18, 36.67], [-2.18, 2.41, 35.52], [-5.31, 0.96, 35.53], [-6.01, -1.68, 34.63], [-4.62, 3.59, 34.62], [-7.31, 1.16, 33.4], [-3.31, 0.74, 33.4], [-6.47, -0.66, 31.29], [-4.15, 2.57, 31.31], [-7.75, 2.18, 30.07], [-2.85, -0.28, 30.09], [-2.18, 2.39, 29.2], [-5.26, 0.98, 29.19], [-6.02, -1.62, 28.05], [-4.57, 3.54, 28.05], [-7.16, 0.9, 27.07], [-3.41, 1.0, 27.0], [-12.87, -3.27, 37.74], [-10.28, -0.62, 37.75], [-13.98, -0.81, 36.67], [-9.17, -3.07, 36.67], [-8.44, -0.49, 35.52], [-11.57, -1.94, 35.53], [-12.27, -4.58, 34.63], [-10.88, 0.69, 34.62], [-13.57, -1.74, 33.4], [-9.58, -2.15, 33.4], [-12.71, -3.56, 31.29], [-10.43, -0.35, 31.27], [-14.02, -0.72, 30.02], [-9.15, -3.19, 30.02], [-8.44, -0.51, 29.18], [-11.62, -1.97, 29.12], [-12.33, -4.51, 27.95], [-10.85, 0.61, 27.97], [-13.51, -2.04, 26.96], [-9.68, -1.86, 26.99]], "largest_force_eV_per_A": 0.065}, "run_times": ["structure search with the learned potential PET-MAD and D3 (184 atoms): 464 s on 16 vCPUs (Intel Xeon).", "r²SCAN+rVV10 potentials and edges of a bulk crystal in our DFT code (12 atoms): 9 s on 16 vCPUs (Intel Xeon).", "HSE06 band edges of a bulk crystal in our DFT code (12 atoms): 13 s on 16 vCPUs (AMD EPYC).", "r²SCAN+rVV10 relaxation of a slab in our DFT code, 7 runs (40 to 184 atoms): 33 to 1,326 s each on 16 vCPUs (AMD EPYC, Intel Xeon).", "r²SCAN+rVV10 single point of a slab in our DFT code, 7 runs (40 to 184 atoms): 17 to 421 s each on 16 vCPUs (AMD EPYC)."]}